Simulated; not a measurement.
{"formula": "CmAg5", "space_group": "F-43m", "property": "Bader charges", "method": {"name": "r²SCAN, with Bader's analysis of the density", "program": "our DFT code", "known_error": "In our tests on over 100 crystals, our DFT code's and VASP's mean charges of an element differed by 0.01 e in the median, and by about 0.3 e at most, in perchlorates, where our DFT code's match a calculation with all the electrons."}, "notes": ["A Bader charge is not an oxidation state: in a salt it's usually smaller, and in an alloy it also counts how the atoms share the space.", "Our own script averages the atoms' charges, and gives any maximum of the density on a bond between two like atoms of a non-metal or metalloid to those atoms.", "Electrons between the atoms, as in an electride, count as an atom's unless the density has a maximum there.", "The values leave out spin–orbit coupling.", "The remaining notes are on the crystal's structure and ground state.", "Nearly all the compounds of Cm from which the hull is built are copies of like elements' compounds, so a missing competing phase is likelier than usual.", "r²SCAN can choose the wrong magnetic order in a metal."], "caution": "The crystal's structure or ground state is in some doubt; see the notes after the results.", "structure": {"cell": {"a": 7.806}, "sites": [["Cm", "4a", 0, 0, 0], ["Ag", "4c", 0.25, 0.25, 0.25], ["Ag", "16e", 0.6244, 0.6244, 0.6244]], "relaxed_in": "r²SCAN", "starting_structure": "a guess, made by putting other elements into another crystal's structure, with its cell estimated from like compounds, by learned potentials and a fit to DFT's volumes"}, "values": {"mean_charges_e": {"Cm": 1.47, "Ag": -0.29}, "mean_basin_volumes_Å3": {"Cm": 21.1, "Ag": 19.6}}, "ground_state": {"method": "r²SCAN", "program": "our DFT code", "energy_above_hull_meV_per_atom": 12, "magnetic_order": "ferromagnetic", "kind_of_order_is_decided_in_this_method": false}, "notes_on_the_results": {"notes": ["The remaining notes are on the crystal's structure and ground state.", "The magnetic order is undecided, since the lowest states are too close to rank with confidence."]}, "run_times": {"this_property": ["Our DFT code, r²SCAN single point with Bader charges (6 atoms, 1,024 k-points, spin-polarised): 31 s on 4 vCPUs (AMD EPYC)."]}}